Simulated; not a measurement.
{"material": "P4/mmm MnPt(110) on Pnma InSbS₃(001)", "family": "metals on semiconductors and insulators", "design": {"substrate": "InSbS3", "film": "MnPt", "fit": 1}, "method": "One abrupt interface between two stoichiometric slabs in vacuum, at 0 K, with the film strained to the substrate. Indices are on the axes of each space group's standard setting. Each crystal was relaxed beforehand in r²SCAN+rVV10 in VASP. The learned potential PET-MAD ranked its faces and endings, and with D3 chose the arrangement, and but for magnetic metals and some other magnets set the film's thinning and inner displacements and each slab's far face, which DFT holds as they are. r²SCAN+rVV10 in our DFT code (PAW, 480 eV, dipole correction) relaxed up to 6 Å on each side of the interface, and the same atoms of each slab alone, for up to three pairs of endings. The values are those of the pair with the highest work of separation less the cost of its two cuts, which is the potential's less what the bare slabs gain in DFT. Band edges are those of the unstrained bulk crystals in HSE06, plus any spin–orbit shift from r²SCAN in VASP, lined up by the atoms' potentials in each slab's middle, and followed to the interface along any field there.", "check_against_measurements": {"summary": "The barriers were compared with published measurements on 249 pairs, whatever face was measured and with a pair's two barriers related by its measured gap, and were 0.45 eV off for electrons and 0.53 for holes (root mean square), with the largest misses on wide gaps. Their differences between two substrates under one metal beat predicting none, though for electrons only narrowly without the gaps of over 5 eV, but those between two metals on one substrate didn't: they were 0.44 eV off against 0.38, though 70% of those measured at 0.2 eV or more had the right sign. The works were compared with those of 62 pairs, mostly from liquid drops on ceramics or glass and then raised by 28% (the median by which the solid metals' calculated surface energies exceed their liquids' measured surface tensions), and were 0.76 J/m² too high on average, most of all on nitrides, SiC and diamond, and their differences were worse than predicting none (1.04 against 0.54 J/m²). The dipole is unchecked. Where two metals' barriers were calculated to differ by 0.65 eV or more, the measured difference was typically a third of that, so a ranking of metals is the calculation's, and may not hold in real contacts. The 25 electron barriers that were calculated at 0.6 eV or less, with 1.5 eV or more for holes, were 0.5 eV too low on average. About a fifth of the library was added after this comparison: most of its magnets, ordered alloys and semimetals, every crystal of over 24 atoms, and those with Pr, Nd or a noble gas. Eleven electron barriers with those metals, seven of them Cr's, were then 0.77 eV off, or 0.43 without Cr on BN, which was 2.2 eV too low. Three more were stopped unfinished.", "properties": {"electron barrier": {"bar": "missed, with an error in a change of substrate of 0.63 eV, against a bar of 0.40 and 1.31 for predicting no change", "least_change_taken_as_resolved": "0.65 eV"}, "hole barrier": {"bar": "missed, with an error in a change of substrate of 0.80 eV, against a bar of 0.40 and 1.71 for predicting no change", "least_change_taken_as_resolved": "0.8 eV"}}, "failed": {"a barrier's change between two metals on one substrate": "an error of 0.44 eV, against a bar of 0.40 and 0.38 for predicting no change", "work of separation": "an error in a change of 1.04 J/m², against a bar of 0.45 and 0.54 for predicting no change"}}, "known_limit": "Against measurements of liquid metals on crystals with a gap, this method's works of separation did worse than predicting no change. They are those of ideal, clean faces, and can be many times the measured ones, above all on diamond, SiC and nitrides.", "warnings": ["r²SCAN often makes a magnetic metal's moments too large, as it may MnPt's.", "Nothing tests how far the two crystals would react in time, or whether this interface could be grown. Other faces, endings or oxygen contents can give very different values."], "caution": "Some of these results are doubtful; see the notes after them.", "substrate": {"formula": "InSbS3", "space_group": "Pnma", "lattice_lengths_A": [9.315, 3.827, 13.332], "face": "(001)", "cells_in_the_ending": 1, "outer_planes_before_relaxing": "S, Sb at 0.8 Å, S at 1.2 Å, In at 2.2 Å", "on_the_relaxed_bare_face": "each element's outermost atom lies at a depth of 0.0 Å for S, 0.9 Å for Sb and 2.0 Å for In", "hse06_gap_eV": 2.15, "r2scan_rvv10_gap_without_spin_orbit_coupling_eV": 1.7, "spin_orbit_coupling_included": true, "bare_ionisation_energy_eV": 6.54, "bare_electron_affinity_eV": 4.39}, "film": {"formula": "MnPt", "space_group": "P4/mmm", "lattice_lengths_A": [2.826, 2.826, 3.649], "face": "(110)", "cells_in_the_ending": 1, "outer_planes_before_relaxing": "MnPt, MnPt at 2.0 Å", "on_the_relaxed_bare_face": "each element's outermost atom lies at a depth of 0.0 Å for Mn and 0.2 Å for Pt", "note": "The lattice lengths are the unstrained crystal's, and the bare levels the strained film's.", "bare_work_function_eV": 4.66}, "fit": "5 cells of MnPt(110) on 2 of InSbS₃(001), with [1-10] along [010], in 71.3 Å² and 120 atoms; the film is strained by +2.1% and −4.2% in the plane and +1.2% along its normal", "values": {"electron_barrier_eV": 0.34, "hole_barrier_eV": 1.81, "work_of_separation_J_per_m2": 1.6, "shortest_distance_across_A": 2.35, "interface_dipole_eV": -0.07}, "standard_errors": {}, "definitions": {"electron_barrier_eV": "The substrate's conduction edge less the Fermi level.", "hole_barrier_eV": "The Fermi level less the substrate's valence edge.", "work_of_separation_J_per_m2": "The energy to part the interface into two relaxed slabs, with the film still strained.", "shortest_distance_across_A": "The shortest distance between an atom of the substrate and one of the film.", "interface_dipole_eV": "How far joining raises the film's levels against the substrate's, from where a common vacuum level puts them."}, "search": ["the learned potential PET-MAD, with D3's dispersion, relaxed 32 placings, and has a work of separation of 2.12 J/m² for this one", "InSbS₃ ends, before relaxing and in one cell of its face, in S, Sb at 0.8 Å, S at 1.2 Å, In at 2.2 Å", "MnPt ends, before relaxing and in one cell of its face, in MnPt, MnPt at 2.0 Å", "MnPt's (110) is (100) on the fcc-like axes that are often used for it", "the potential has no spin, and was given V in place of Mn", "in the search, magnetic MnPt kept its bulk's structure throughout"], "other_endings": [], "bonding": "shortest distance across 2.35 Å (Mn–S, the film's atom first); contacts within 1.17 times their covalent radii and 0.7 Å of both atoms' shortest: Mn–S 8.4 per nm² at 2.35–2.50 Å, Pt–S 8.4 per nm² at 2.42–2.78 Å, Pt–Sb 4.2 per nm² at 2.56–2.74 Å, Mn–Sb 4.2 per nm² at 2.70–2.76 Å", "magnetism": ["bulk MnPt is antiferromagnetic, with 4.0 µB on Mn, which came lowest from 6 collinear starts in VASP's r²SCAN before it was relaxed, by 72 meV for each magnetic atom; longer and non-collinear orders weren't tried, and the real crystal's may differ", "in our DFT code's spheres, which differ from VASP's, its magnetic atoms nearest the interface have 3.7 to 3.9 µB on Mn, against 4.2 µB on Mn at the bare face; inside the slab they have 4.0 µB on Mn", "MnPt's cells are counted as magnetic ones, and its slab's moments needn't cancel", "with spins started as in the bulk, the joined cell has −2.2 µB, and its parts −0.1"], "moments_of_the_structures_atoms_bohr_magnetons": [-0.0, -0.0, -0.0, 0.0, 0.0, -0.0, 0.0, -0.0, 0.0, 0.0, 0.0, -0.0, 0.0, -0.0, -0.0, 0.0, 0.0, -0.0, 0.0, -0.0, -0.0, -0.0, -0.0, -0.0, -0.0, -0.0, 0.0, 0.0, -0.11, -0.04, 0.0, 0.0, -0.0, -0.0, -0.0, -0.0, -0.0, -0.0, -0.0, -0.0, -0.0, 0.0, -0.0, 0.0, -0.0, -0.0, 0.0, 0.0, -0.0, 0.0, -0.0, 0.0, -0.01, 0.0, -0.01, -0.0, -0.01, -0.01, -0.16, -0.06, -0.06, -4.19, 4.01, 0.02, -0.02, -3.98, 3.96, 0.03, -0.01, -3.97, 3.67, 0.01, -0.06, -4.2, 4.01, 0.02, -0.03, -3.98, 3.96, 0.03, -0.03, -4.0, 3.88, 0.03, -0.06, -4.19, 4.01, 0.02, -0.03, -3.99, 3.98, 0.04, -0.01, -3.99, 3.81, 0.04, -0.06, -4.19, 4.01, 0.02, -0.02, -3.99, 3.97, 0.04, 0.0, -3.99, 3.69, -0.01, -0.06, -4.19, 4.01, 0.02, -0.03, -3.97, 3.96, 0.01, -0.04, -3.95, 3.93, 0.08], "structure": {"cell_A": [[3.827, 0.0, 0.0], [0.0, 18.63, 0.0], [0.0, 0.0, 44.8]], "symbols": "S Sb S In S S In S Sb S S Sb S In S S In S Sb S S Sb S In S S In S Sb S S Sb S In S S In S Sb S S Sb S In S S In S Sb S S Sb S In S S In S Sb S Pt Mn Mn Pt Pt Mn Mn Pt Pt Mn Mn Pt Pt Mn Mn Pt Pt Mn Mn Pt Pt Mn Mn Pt Pt Mn Mn Pt Pt Mn Mn Pt Pt Mn Mn Pt Pt Mn Mn Pt Pt Mn Mn Pt Pt Mn Mn Pt Pt Mn Mn Pt Pt Mn Mn Pt Pt Mn Mn Pt", "substrate_atoms": 60, "positions_from_the_learned_potential_A": [[2.87, 7.65, 6.81], [0.96, 9.11, 7.74], [0.96, 4.52, 7.94], [2.87, 5.96, 8.83], [2.87, 1.45, 9.38], [0.96, 7.77, 9.8], [0.96, 3.29, 10.16], [2.88, 4.71, 11.1], [2.87, 0.22, 11.57], [0.96, 1.77, 12.3], [0.96, 6.43, 13.46], [2.87, 4.9, 14.24], [2.87, 0.03, 14.66], [0.96, 7.91, 15.62], [0.96, 3.18, 15.99], [2.87, 6.14, 16.44], [2.87, 1.4, 16.82], [0.96, 9.28, 17.77], [0.96, 4.42, 18.19], [2.87, 2.89, 18.97], [2.87, 7.54, 20.13], [0.92, 9.14, 20.78], [1.07, 4.77, 22.3], [2.91, 6.5, 22.58], [3.27, 1.35, 23.38], [0.97, 8.14, 23.12], [1.36, 2.8, 23.75], [2.21, 3.19, 26.34], [0.97, 15.34, 25.63], [2.36, 18.16, 26.42], [2.87, 16.96, 6.81], [0.96, 18.43, 7.74], [0.96, 13.84, 7.94], [2.87, 15.28, 8.83], [2.87, 10.77, 9.38], [0.96, 17.09, 9.8], [0.96, 12.61, 10.16], [2.88, 14.03, 11.1], [2.87, 9.54, 11.57], [0.96, 11.09, 12.3], [0.96, 15.74, 13.46], [2.87, 14.21, 14.24], [2.87, 9.35, 14.66], [0.96, 17.23, 15.62], [0.96, 12.49, 15.99], [2.87, 15.45, 16.44], [2.87, 10.71, 16.82], [0.96, 18.6, 17.77], [0.96, 13.73, 18.19], [2.87, 12.2, 18.97], [2.87, 16.86, 20.13], [0.94, 18.32, 20.91], [0.86, 14.07, 21.22], [2.8, 15.41, 22.34], [2.95, 10.7, 22.63], [0.95, 17.1, 23.1], [1.02, 12.25, 22.88], [2.49, 13.67, 24.39], [2.37, 6.89, 25.94], [2.33, 10.64, 26.41], [2.33, 18.08, 37.99], [0.42, 16.22, 37.99], [2.33, 16.22, 35.97], [0.42, 18.08, 35.97], [2.33, 18.08, 33.94], [0.42, 16.22, 33.94], [2.33, 16.22, 31.92], [0.42, 18.08, 31.92], [2.33, 18.08, 29.9], [0.42, 16.22, 29.9], [2.33, 16.22, 27.88], [0.42, 18.08, 27.88], [2.33, 3.18, 37.99], [0.42, 1.31, 37.99], [2.33, 1.31, 35.97], [0.42, 3.18, 35.97], [2.33, 3.18, 33.94], [0.42, 1.31, 33.94], [2.33, 1.31, 31.92], [0.42, 3.18, 31.92], [2.33, 3.18, 29.9], [0.42, 1.31, 29.9], [2.33, 1.31, 27.88], [0.42, 3.18, 27.88], [2.33, 6.9, 37.99], [0.42, 5.04, 37.99], [2.33, 5.04, 35.97], [0.42, 6.9, 35.97], [2.33, 6.9, 33.94], [0.42, 5.04, 33.94], [2.33, 5.04, 31.92], [0.42, 6.9, 31.92], [2.33, 6.9, 29.9], [0.42, 5.04, 29.9], [2.33, 5.04, 27.88], [0.42, 6.9, 27.88], [2.33, 10.63, 37.99], [0.42, 8.76, 37.99], [2.33, 8.76, 35.97], [0.42, 10.63, 35.97], [2.33, 10.63, 33.94], [0.42, 8.76, 33.94], [2.33, 8.76, 31.92], [0.42, 10.63, 31.92], [2.33, 10.63, 29.9], [0.42, 8.76, 29.9], [2.33, 8.76, 27.88], [0.42, 10.63, 27.88], [2.33, 14.35, 37.99], [0.42, 12.49, 37.99], [2.33, 12.49, 35.97], [0.42, 14.35, 35.97], [2.33, 14.35, 33.94], [0.42, 12.49, 33.94], [2.33, 12.49, 31.92], [0.42, 14.35, 31.92], [2.33, 14.35, 29.9], [0.42, 12.49, 29.9], [2.33, 12.49, 27.88], [0.42, 14.35, 27.88]], "relaxed_positions_A": [[2.87, 7.65, 6.81], [0.96, 9.11, 7.74], [0.96, 4.52, 7.94], [2.87, 5.96, 8.83], [2.87, 1.45, 9.38], [0.96, 7.77, 9.8], [0.96, 3.29, 10.16], [2.88, 4.71, 11.1], [2.87, 0.22, 11.57], [0.96, 1.77, 12.3], [0.96, 6.43, 13.46], [2.87, 4.9, 14.24], [2.87, 0.03, 14.66], [0.96, 7.91, 15.62], [0.96, 3.18, 15.99], [2.87, 6.14, 16.44], [2.87, 1.4, 16.82], [0.96, 9.28, 17.77], [0.96, 4.42, 18.19], [2.87, 2.89, 18.97], [2.87, 7.54, 20.13], [0.9, 9.12, 20.84], [1.03, 4.69, 22.24], [2.91, 6.4, 22.54], [3.13, 1.29, 23.27], [0.99, 8.06, 23.12], [1.22, 2.72, 23.78], [2.11, 3.23, 26.2], [0.88, 15.25, 25.71], [2.45, 18.04, 26.41], [2.87, 16.96, 6.81], [0.96, 18.43, 7.74], [0.96, 13.84, 7.94], [2.87, 15.28, 8.83], [2.87, 10.77, 9.38], [0.96, 17.09, 9.8], [0.96, 12.61, 10.16], [2.88, 14.03, 11.1], [2.87, 9.54, 11.57], [0.96, 11.09, 12.3], [0.96, 15.74, 13.46], [2.87, 14.21, 14.24], [2.87, 9.35, 14.66], [0.96, 17.23, 15.62], [0.96, 12.49, 15.99], [2.87, 15.45, 16.44], [2.87, 10.71, 16.82], [0.96, 18.6, 17.77], [0.96, 13.73, 18.19], [2.87, 12.2, 18.97], [2.87, 16.86, 20.13], [0.93, 18.31, 21.0], [0.86, 14.03, 21.22], [2.79, 15.4, 22.35], [2.98, 10.66, 22.71], [0.91, 17.03, 23.14], [1.04, 12.2, 22.89], [2.45, 13.69, 24.41], [2.45, 6.92, 25.95], [2.38, 10.67, 26.4], [2.4, 18.09, 38.0], [0.48, 16.23, 38.0], [2.4, 16.23, 35.98], [0.48, 18.09, 35.98], [2.4, 18.09, 33.96], [0.48, 16.23, 33.96], [2.4, 16.23, 31.96], [0.49, 18.1, 31.94], [2.4, 18.09, 29.93], [0.49, 16.23, 29.95], [2.41, 16.15, 27.82], [0.5, 18.08, 27.98], [2.4, 3.19, 38.0], [0.48, 1.32, 38.0], [2.4, 1.32, 35.98], [0.48, 3.19, 35.98], [2.4, 3.19, 33.96], [0.48, 1.32, 33.96], [2.4, 1.32, 31.94], [0.49, 3.19, 31.94], [2.4, 3.18, 29.93], [0.48, 1.32, 29.91], [2.39, 1.34, 27.81], [0.45, 3.18, 27.95], [2.4, 6.91, 38.0], [0.48, 5.05, 38.0], [2.4, 5.05, 35.98], [0.48, 6.91, 35.98], [2.4, 6.91, 33.96], [0.48, 5.05, 33.96], [2.4, 5.05, 31.93], [0.49, 6.91, 31.92], [2.4, 6.92, 29.87], [0.48, 5.05, 29.89], [2.38, 5.01, 27.84], [0.5, 6.91, 27.87], [2.4, 10.64, 38.0], [0.48, 8.77, 38.0], [2.4, 8.77, 35.98], [0.48, 10.64, 35.98], [2.4, 10.64, 33.96], [0.48, 8.77, 33.96], [2.4, 8.77, 31.93], [0.48, 10.62, 31.94], [2.4, 10.64, 29.93], [0.49, 8.78, 29.89], [2.4, 8.83, 27.87], [0.48, 10.71, 27.97], [2.4, 14.36, 38.0], [0.48, 12.5, 38.0], [2.4, 12.5, 35.98], [0.48, 14.36, 35.98], [2.4, 14.36, 33.96], [0.48, 12.5, 33.96], [2.4, 12.49, 31.96], [0.49, 14.37, 31.97], [2.41, 14.35, 30.0], [0.49, 12.49, 29.96], [2.4, 12.64, 27.78], [0.47, 14.36, 28.06]], "largest_force_eV_per_A": 0.062}, "notes_on_the_results": {"warnings": ["The joined cell has rearranged, moving an atom of Sb in InSbS₃ by 4.2 Å, and another search could end elsewhere.", "The crystals have begun to react or mix, and the values include that. These atoms have lost at least half of their shortest bonds to their own crystal, and are bonded to the other: 1 S of InSbS₃ (from In to Pt), 2 S of InSbS₃ (from Sb to Mn) and 1 Sb of InSbS₃ (from S to Pt)."]}, "run_times": ["structure search with the learned potential PET-MAD and D3 (120 atoms): 263 s on 16 vCPUs (Intel Xeon).", "r²SCAN+rVV10 potentials and edges of a bulk crystal in our DFT code (20 atoms): 7 s on 16 vCPUs (Intel Xeon).", "HSE06 band edges of a bulk crystal in our DFT code (20 atoms): 15 s on 16 vCPUs (AMD EPYC).", "r²SCAN+rVV10 relaxation of a slab in our DFT code, 3 runs (60 to 120 atoms): 78 to 1,128 s each on 16 vCPUs (AMD EPYC, Intel Xeon).", "r²SCAN+rVV10 single point of a slab in our DFT code (120 atoms): 181 s on 60 vCPUs (AMD EPYC).", "r²SCAN+rVV10 single point of a slab in our DFT code, 2 runs (60 atoms): 35 to 42 s each on 16 vCPUs (AMD EPYC)."]}